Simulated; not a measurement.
{"series": "The slip by 1/6[1 1 -2] on (1 1 1) in fcc Ir, by normal strain", "what_changes": "the normal strain", "about": "These values are gathered from the members' own records, and the series may have further members that aren't given here. A pair of members is compared in the methods that have both. The methods disagree on it if two put it in opposite orders, each by more than any stated margin, and it's otherwise too close to tell if one is within that margin. Signs are counted likewise. A percentage is null where the mean size is within the margin. Agreement between methods doesn't show that they're right.", "quantities": [{"quantity": "the highest energy on the straight path, in mJ/m²", "methods_and_checks": [{"for": ["−3% of normal strain", "+3% of normal strain"], "about": "r²SCAN relaxed a member in the DFT code, with plane waves and PAW, and any other functional is a single point on that structure, scaled to its own volume but for HSE06 and TASK. The strain lies along the normal, with the plane's lattice held. Every functional's energy is at r²SCAN's constant normal stress, and counts the work done against that, which is most of the strain's effect, so their agreement on it says little. The energy of slip hasn't been checked against measurements. The effect of strain or of carriers hasn't been checked against measurements."}, {"for": ["none"], "about": "r²SCAN relaxed a member in the DFT code, with plane waves and PAW, and any other functional is a single point on that structure, scaled to its own volume but for HSE06 and TASK. The energy of slip hasn't been checked against measurements."}], "members": [{"member": "−3% of normal strain", "r2SCAN": 890.0, "PBEsol": 893.0, "RPBE": 801.0, "LDA": 913.0}, {"member": "none", "r2SCAN": 730.0, "PBEsol": 730.0, "RPBE": 642.0, "LDA": 750.0}, {"member": "+3% of normal strain", "r2SCAN": 576.0, "PBEsol": 579.0, "RPBE": 482.0, "LDA": 600.0}], "agreement": {"margin": 5.0, "all methods": {"on_each_member's_sign": {"agree": 3, "disagree": 0}, "on_each_pair's_order": {"agree": 3, "disagree": 0}}, "PBEsol against r2SCAN": {"on_each_member's_sign": {"agree": 3, "disagree": 0}, "on_each_pair's_order": {"agree": 3, "disagree": 0}, "mean_difference": 2.0, "mean_absolute_difference_as_percent_of_the_mean_size": 0.3, "mean_absolute_difference_in_changes_between_members_as_percent_of_their_mean_size": 1.0}, "RPBE against r2SCAN": {"on_each_member's_sign": {"agree": 3, "disagree": 0}, "on_each_pair's_order": {"agree": 3, "disagree": 0}, "mean_difference": -90.3, "mean_absolute_difference_as_percent_of_the_mean_size": 12.3, "mean_absolute_difference_in_changes_between_members_as_percent_of_their_mean_size": 1.9}, "LDA against r2SCAN": {"on_each_member's_sign": {"agree": 3, "disagree": 0}, "on_each_pair's_order": {"agree": 3, "disagree": 0}, "mean_difference": 22.3, "mean_absolute_difference_as_percent_of_the_mean_size": 3.1, "mean_absolute_difference_in_changes_between_members_as_percent_of_their_mean_size": 1.3}}}]}